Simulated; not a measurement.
{"series": "The (110) films of RhAl (CsCl type), with Cl on the upper face", "what_changes": "the thickness", "about": "These values are gathered from the members' own records, and the series may have further members that aren't given here. A pair of members is compared in the methods that have both. The methods disagree on it if two put it in opposite orders, each by more than any stated margin, and it's otherwise too close to tell if one is within that margin. Signs are counted likewise. A percentage is null where the mean size is within the margin. Agreement between methods doesn't show that they're right.", "quantities": [{"quantity": "the ballistic conductance per area along [001], in 1/(fΩ m²)", "methods_and_checks": ["Plane-wave DFT in VASP, for perfect, free-standing cuts through the crystal, relaxed in r²SCAN, and scaled to each other method's lattice. The cover has one atom in each repeat of the bare film, or 8.0 per nm². It's perfectly ordered, so it changes the bands but scatters nothing. Its atoms lie 3.0 Å apart, in rows that are 4.2 Å apart and run at 0° to [001] and 90° to [1-10]. Sizes are nominal. The ballistic conductance counts the open channels at 300 K, and isn't a resistivity. It hasn't been checked against measurements."], "members": [{"member": "0.63 nm, of Al3Rh3Cl", "note": "Cl atoms this close in their rows probably repel one another, so they bind more weakly than in a sparser cover, and their overlap may be much of the change in conductance.", "r²SCAN": 0.692, "PBEsol": 0.723, "RPBE": 0.674}, {"member": "1.05 nm, of Al5Rh5Cl", "note": "Cl atoms this close in their rows probably repel one another, so they bind more weakly than in a sparser cover, and their overlap may be much of the change in conductance.", "r²SCAN": 0.583, "PBEsol": 0.59, "RPBE": 0.572}], "agreement": {"margin": 0.01, "all methods": {"on_each_member's_sign": {"agree": 2, "disagree": 0}, "on_each_pair's_order": {"agree": 1, "disagree": 0}}, "PBEsol against r²SCAN": {"on_each_member's_sign": {"agree": 2, "disagree": 0}, "on_each_pair's_order": {"agree": 1, "disagree": 0}, "mean_difference": 0.019, "mean_absolute_difference_as_percent_of_the_mean_size": 3.0, "mean_absolute_difference_in_changes_between_members_as_percent_of_their_mean_size": 22.0}, "RPBE against r²SCAN": {"on_each_member's_sign": {"agree": 2, "disagree": 0}, "on_each_pair's_order": {"agree": 1, "disagree": 0}, "mean_difference": -0.0145, "mean_absolute_difference_as_percent_of_the_mean_size": 2.3, "mean_absolute_difference_in_changes_between_members_as_percent_of_their_mean_size": 6.4}}}, {"quantity": "the ballistic conductance per area along [1-10], in 1/(fΩ m²)", "methods_and_checks": ["Plane-wave DFT in VASP, for perfect, free-standing cuts through the crystal, relaxed in r²SCAN, and scaled to each other method's lattice. The cover has one atom in each repeat of the bare film, or 8.0 per nm². It's perfectly ordered, so it changes the bands but scatters nothing. Its atoms lie 3.0 Å apart, in rows that are 4.2 Å apart and run at 0° to [001] and 90° to [1-10]. Sizes are nominal. The ballistic conductance counts the open channels at 300 K, and isn't a resistivity. It hasn't been checked against measurements."], "members": [{"member": "0.63 nm, of Al3Rh3Cl", "note": "Cl atoms this close in their rows probably repel one another, so they bind more weakly than in a sparser cover, and their overlap may be much of the change in conductance.", "r²SCAN": 0.399, "PBEsol": 0.388, "RPBE": 0.376}, {"member": "1.05 nm, of Al5Rh5Cl", "note": "Cl atoms this close in their rows probably repel one another, so they bind more weakly than in a sparser cover, and their overlap may be much of the change in conductance.", "r²SCAN": 0.346, "PBEsol": 0.336, "RPBE": 0.331}], "agreement": {"margin": 0.01, "all methods": {"on_each_member's_sign": {"agree": 2, "disagree": 0}, "on_each_pair's_order": {"agree": 1, "disagree": 0}}, "PBEsol against r²SCAN": {"on_each_member's_sign": {"agree": 2, "disagree": 0}, "on_each_pair's_order": {"agree": 1, "disagree": 0}, "mean_difference": -0.0105, "mean_absolute_difference_as_percent_of_the_mean_size": 2.8, "mean_absolute_difference_in_changes_between_members_as_percent_of_their_mean_size": 1.9}, "RPBE against r²SCAN": {"on_each_member's_sign": {"agree": 2, "disagree": 0}, "on_each_pair's_order": {"agree": 1, "disagree": 0}, "mean_difference": -0.019, "mean_absolute_difference_as_percent_of_the_mean_size": 5.1, "mean_absolute_difference_in_changes_between_members_as_percent_of_their_mean_size": 15.1}}}, {"quantity": "the adsorption energy over half a molecule, in eV", "methods_and_checks": ["Plane-wave DFT in VASP, for perfect, free-standing cuts through the crystal, relaxed in r²SCAN, and scaled to each other method's lattice. The cover has one atom in each repeat of the bare film, or 8.0 per nm². It's perfectly ordered, so it changes the bands but scatters nothing. Its atoms lie 3.0 Å apart, in rows that are 4.2 Å apart and run at 0° to [001] and 90° to [1-10]. Sizes are nominal. The ballistic conductance counts the open channels at 300 K, and isn't a resistivity. It hasn't been checked against measurements."], "members": [{"member": "0.63 nm, of Al3Rh3Cl", "note": "Cl atoms this close in their rows probably repel one another, so they bind more weakly than in a sparser cover, and their overlap may be much of the change in conductance.", "r²SCAN": -1.82, "PBEsol": -1.79, "RPBE": -1.39}, {"member": "1.05 nm, of Al5Rh5Cl", "note": "Cl atoms this close in their rows probably repel one another, so they bind more weakly than in a sparser cover, and their overlap may be much of the change in conductance.", "r²SCAN": -1.83, "PBEsol": -1.81, "RPBE": -1.41}], "agreement": {"margin": 0.03, "all methods": {"on_each_member's_sign": {"agree": 2, "disagree": 0}, "on_each_pair's_order": {"agree": 0, "disagree": 0, "too_close_to_tell": 1}}, "PBEsol against r²SCAN": {"on_each_member's_sign": {"agree": 2, "disagree": 0}, "on_each_pair's_order": {"agree": 0, "disagree": 0, "too_close_to_tell": 1}, "mean_difference": 0.025, "mean_absolute_difference_as_percent_of_the_mean_size": 1.4, "mean_absolute_difference_in_changes_between_members_as_percent_of_their_mean_size": null}, "RPBE against r²SCAN": {"on_each_member's_sign": {"agree": 2, "disagree": 0}, "on_each_pair's_order": {"agree": 0, "disagree": 0, "too_close_to_tell": 1}, "mean_difference": 0.425, "mean_absolute_difference_as_percent_of_the_mean_size": 23.3, "mean_absolute_difference_in_changes_between_members_as_percent_of_their_mean_size": null}}}]}